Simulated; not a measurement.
{"property": "cleavage with guests", "host": "Cu", "host_structure": "fcc", "plane": "(1 0 0)", "guest": "Mo on Cu sites", "coverage": "3.92 per nm², which is 1 in 4 of the plane's own cells", "series": ["The cleavage of fcc Cu on (1 0 0), with guests on Cu sites, 1 in 4 cells", "The cleavage of fcc Cu on (1 0 0), with Mo on Cu sites"], "definition": "The guests lie in an ordered sheet at the cut. The work of separation is the energy to part the crystal at a cut, per unit area, and so is the sum of the two new faces' energies. The rigid one moves the two sides apart with no atom relaxed, and the traction is its slope with the opening. The relaxed work's change for each guest is the guest's energy on the new face less that in the crystal, which is the segregation energy in Rice and Wang's theory of embrittlement. A negative one weakens the crystal. The number of guests is fixed, as in a fast fracture, and every cell is neutral. The relaxed work takes them from their lowest form in the crystal to their lowest on a face, and the rigid one parts the crystal as it has relaxed around them. The rigid values are those of one cut. The cut one layer further along, or one that leaves the guests on the other half, can be weaker. Other defects of the same atoms in the crystal, such as an interstitial guest beside a vacancy, weren't searched, and may be lower. The z axis is the plane's normal, so a slab's upper face is (1 0 0).", "method": "r²SCAN in VASP 6.6.1 (a patched build), on 32 sites that are 14.3 Å thick, in a cell of 5.05 × 5.05 Å, with about 12.5 Å of vacuum once they're apart. The learned potential PET-MAD ranked the plane's cuts, of which r²SCAN's lowest was taken, and searched the clean faces for a reconstruction in this cell. It then relaxed the guest from the faces' outermost Cu sites, and from each sort of Cu site in the crystal, in 22 relaxations. r²SCAN relaxed the lowest forms, and every value and structure here is DFT's. In the crystal the plane's lattice and the cell's lean were held, and its height relaxed on the coarser mesh, so the traction at no opening isn't quite zero. Moments were tried with the guest in the crystal and on a face. Proposed forms in which a layer peels off, or a whole dense plane of a clean face slides onto other sites, were left out, since in a metastable crystal they begin another phase. The slab's middle, with 8 of its atoms, was held as in the crystal. The rest was relaxed on 36 k-points, and the energy is on 121 k-points, with Methfessel–Paxton smearing of 0.3 eV and, where its faces differ, a dipole correction. A relaxation had that only if the slab has a gap and its two vacuum levels differ by over 1 eV. The closed cell has the same points in the plane, and its cut was opened by lengthening its third vector, with fewer points along that as it opens, which can move the curve's tail by up to 3% of the work. All values are from plane waves to 600 eV and the PAW datasets Cu_GW and Mo_sv_GW. Stresses were corrected for the basis's Pulay stress. The clean cells were run without spin. PBEsol, RPBE and r²SCAN+rVV10 repeated the key energies, and the traction at r²SCAN's peak, as single points on its structures, strained to their own lattices, but for r²SCAN+rVV10, which is on r²SCAN's. The other functionals had the starting moments of r²SCAN's magnetic states, and tried no others. Bader's charges are from critic2. Neighbours are listed out to 3.08 Å, or to 1.22 times the nearest one's distance if that is more, and gaps are those on the k-mesh. There is no spin–orbit coupling, zero-point motion or temperature.", "known_errors": "On the cases calculated so far, the main method missed its check against published measurements, most of them taken from abstracts or at second hand: against solutes' measured enthalpies of segregation to elements' surfaces, the sign was right in 63 of 69. The size was off by 85% (0.33 eV) at the median of 30, and typically 1.7 times the measured one, and the order was right in 87% of the pairs whose measurements differ by over 30%. In a few tests, a finer k-mesh, a thicker slab or single points in a second code, our DFT code, moved a guest's change in the relaxed work by about 0.01 eV, or under 1% of its cell's work. A harder search of 9 random cases moved none by over 0.01 eV. Those forms are included, but a face, or a guest on a site, may have a lower one too. The changes in the rigid work and the traction depend far more on the guest's form, and on how it lies to the cut: with N in AlN, two equally low forms give the first as 0.0 and −1.0 eV. ", "doubts": ["Some of these results are doubtful; see the notes after them."], "change_in_the_relaxed_work_eV_per_guest": {"r2SCAN": 0.31, "PBEsol": 0.6, "RPBE": 0.62, "r2SCAN+rVV10": 0.3}, "agreement_on_that_change": "The methods agree on the sign. They span 0.32 eV, or 70% of their mean size.", "change_in_the_relaxed_work_percent": {"r2SCAN": 5.6, "PBEsol": 10.4, "RPBE": 14.8, "r2SCAN+rVV10": 4.7}, "change_in_the_rigid_work_eV_per_guest": {"r2SCAN": 0.44, "PBEsol": 0.69, "RPBE": 0.68, "r2SCAN+rVV10": 0.45}, "change_in_the_peak_traction_percent": {"r2SCAN": 6.3, "PBEsol": 9.0, "RPBE": 12.5, "r2SCAN+rVV10": 6.4}, "agreement_on_the_traction's_change": "The methods agree on the sign. They span 6.2 percentage points, or 73% of their mean size.", "relaxed_work_of_separation_J_per_m2": {"with_guests": {"r2SCAN": 3.68, "PBEsol": 4.02, "RPBE": 2.86, "r2SCAN+rVV10": 4.26}, "clean": {"r2SCAN": 3.48, "PBEsol": 3.64, "RPBE": 2.49, "r2SCAN+rVV10": 4.07}}, "peak_traction_GPa": {"with_guests": {"r2SCAN": 25.0, "PBEsol": 27.2, "RPBE": 20.5, "r2SCAN+rVV10": 26.9}, "clean": {"r2SCAN": 23.5, "PBEsol": 24.9, "RPBE": 18.2, "r2SCAN+rVV10": 25.2}}, "cut": {"bonds_broken_in_the_cell": "16 Cu–Cu of 2.53 Å", "outermost_atoms": "4 Cu on both faces", "gap_between_its_atomic_planes_ang": 1.79}, "perfect_crystal_r2SCAN": {"space_group": "Fm-3m (225)", "conventional_cell_to_which_the_indices_refer": {"a_ang": 3.573}, "atoms": [{"element": "Cu", "neighbours_ang": "12 Cu at 2.527", "bader_charge_e": 0.0}]}, "guest_in_the_crystal_r2SCAN": {"distance_from_the_cut's_middle_ang": 0.93, "neighbours_ang": "4 Cu at 2.527, 8 Cu at 2.600", "bader_charge_e": 0.52, "expansion_along_the_normal_on_the_coarser_mesh_ang": 0.21, "that_on_the_finer_mesh_estimated_from_its_remaining_stress_ang": 0.19, "starts_on_the_coarser_mesh": [{"start": "one of the search's", "ended": "as the one given"}, {"start": "a trial of moments", "energy_eV": 0.0}], "structure": {"cell_ang": [[5.053, 0.0, 0.0], [0.0, 5.053, 0.0], [0.0, 0.0, 14.507]], "atoms_ang": ["Cu 1.278 1.278 0.962", "Cu 2.527 2.527 2.794", "Cu 3.794 3.794 4.556", "Cu 5.053 5.053 6.347", "Cu 6.313 6.313 8.137", "Cu 7.580 7.580 9.899", "Cu 8.828 8.828 11.732", "Cu 1.278 3.775 0.962", "Cu 2.527 5.053 2.760", "Cu 3.794 6.313 4.556", "Cu 5.053 7.580 6.347", "Cu 6.313 8.847 8.137", "Cu 7.580 10.107 9.934", "Cu 8.828 11.385 11.732", "Cu 10.107 12.634 13.600", "Cu 3.775 1.278 0.962", "Cu 5.053 2.527 2.760", "Cu 6.313 3.794 4.556", "Cu 7.580 5.053 6.347", "Cu 8.847 6.313 8.137", "Cu 10.107 7.580 9.934", "Cu 11.385 8.828 11.732", "Cu 12.634 10.107 13.600", "Cu 3.775 3.775 0.962", "Cu 5.053 5.053 2.744", "Cu 6.313 6.313 4.556", "Cu 7.580 7.580 6.347", "Cu 8.847 8.847 8.137", "Cu 10.107 10.107 9.950", "Cu 11.385 11.385 11.732", "Cu 12.634 12.634 13.600", "Mo 10.107 10.107 13.600"]}}, "guest_on_a_face_r2SCAN": {"face": "upper", "height_over_the_host's_outermost_atom_ang": 0.21, "neighbours_ang": "4 Cu at 2.543, 4 Cu at 2.699", "bader_charge_e": 0.5, "moment_muB": 2.05, "work_function_eV": {"upper_face": 4.5, "lower_face": 4.55}, "moment_muB_per_cell": 3.16, "starts_on_the_coarser_mesh": [{"start": "one of the search's", "energy_eV": 0.19, "face": "upper", "height_over_the_host's_outermost_atom_ang": 0.17, "neighbours_ang": "4 Cu at 2.540, 4 Cu at 2.653"}, {"start": "a trial of moments", "ended": "as the one given"}], "structure": {"cell_ang": [[5.053, 0.0, 0.0], [0.0, 5.053, 0.0], [0.0, 0.0, 25.0]], "atoms_ang": ["Cu 1.264 1.264 6.297", "Cu 2.526 2.527 8.028", "Cu 3.790 3.791 9.821", "Cu 5.053 5.053 11.610", "Cu 6.317 6.317 13.397", "Cu 7.580 7.580 15.180", "Cu 8.844 8.844 16.978", "Cu 1.264 3.789 6.297", "Cu 2.526 5.053 8.027", "Cu 3.790 6.316 9.821", "Cu 5.053 7.580 11.610", "Cu 6.317 8.843 13.397", "Cu 7.580 10.107 15.182", "Cu 8.844 11.370 16.978", "Cu 10.107 12.634 18.712", "Cu 3.789 1.264 6.297", "Cu 5.053 2.527 8.027", "Cu 6.316 3.791 9.821", "Cu 7.580 5.053 11.610", "Cu 8.843 6.317 13.397", "Cu 10.107 7.580 15.182", "Cu 11.369 8.844 16.978", "Cu 12.633 10.107 18.712", "Cu 3.789 3.789 6.297", "Cu 5.053 5.053 8.026", "Cu 6.316 6.316 9.821", "Cu 7.580 7.580 11.610", "Cu 8.843 8.843 13.397", "Cu 10.107 10.107 15.185", "Cu 11.369 11.370 16.978", "Cu 12.633 12.634 18.790", "Mo 10.107 10.107 19.002"]}}, "clean_slab_r2SCAN": {"work_function_eV": 4.56, "largest_move_from_the_crystal's_sites_ang": 0.03}, "rigid_opening_with_guests_r2SCAN": {"columns": ["opening_ang", "energy_J_per_m2", "traction_GPa", "largest_moment_muB"], "rows": ["0 | 0.0 | 0.84 | –", "0.25 | 0.28 | 19.1 | –", "0.45 | 0.709 | 24.2 | 1.03", "0.59 | 1.057 | 25.0 | 1.17", "0.65 | 1.207 | 24.9 | 1.23", "0.9 | 1.805 | 22.2 | 1.46", "1.4 | 2.711 | 13.9 | 1.78", "2.2 | 3.423 | 5.27 | 1.93", "apart | 3.791 | – | 1.96"]}, "rigid_opening_clean_r2SCAN": {"columns": ["opening_ang", "energy_J_per_m2", "traction_GPa"], "rows": ["0 | 0.0 | 0.1", "0.25 | 0.249 | 17.7", "0.45 | 0.664 | 22.7", "0.58 | 0.967 | 23.5", "0.65 | 1.13 | 23.3", "0.9 | 1.684 | 20.7", "1.4 | 2.515 | 12.8", "2.2 | 3.167 | 4.8", "apart | 3.513 | –"]}, "notes_on_the_results": {"doubts": ["From either of two starts, a single point for PBEsol's value kept under half the moments of the state that it repeats, so it may be another magnetic state's."]}, "run_times": ["r²SCAN relaxation of the crystal, in VASP (1 atoms): 227 s on 16 vCPUs (AMD EPYC).", "a search of cuts and their faces on the learned potential PET-MAD (8 atoms): 60 s on 16 vCPUs (AMD EPYC).", "r²SCAN relaxation of a slab, in VASP (8 atoms): 139 s on 16 vCPUs (AMD EPYC).", "r²SCAN relaxation of a slab, from a shake, in VASP (8 atoms): 301 s on 16 vCPUs (AMD EPYC).", "a search of faces in a wider cell on the learned potential PET-MAD (32 atoms): 388 s on 16 vCPUs (AMD EPYC).", "r²SCAN relaxation of a slab, in VASP, 3 runs (32 atoms): 764 to 2,421 s each on 32 vCPUs (AMD EPYC, Intel Xeon).", "r²SCAN relaxation of a slab, from a shake, in VASP (32 atoms): 2,096 s on 32 vCPUs (AMD EPYC).", "a search of a guest's sites on the learned potential PET-MAD (32 atoms): 96 s on 16 vCPUs (Intel Xeon).", "r²SCAN single point of the closed cell, in VASP, 3 runs (32 atoms): 682 to 1,315 s each on 32 vCPUs (AMD EPYC).", "r²SCAN single point of a slab, in VASP, 4 runs (32 atoms): 613 to 3,110 s each on 32 vCPUs (AMD EPYC).", "r²SCAN single point of a partly opened cut, in VASP, 14 runs (32 atoms): 432 to 2,799 s each on 32 vCPUs (AMD EPYC, Intel Xeon).", "PBEsol relaxation of the crystal, in VASP (1 atoms): 38 s on 16 vCPUs (AMD EPYC).", "PBEsol single point of the closed cell, in VASP, 2 runs (32 atoms): 482 to 588 s each on 32 vCPUs (AMD EPYC).", "PBEsol single point of a slab, in VASP, 6 runs (32 atoms): 492 to 3,241 s each on 32 vCPUs (AMD EPYC, Intel Xeon).", "PBEsol single point of a partly opened cut, in VASP, 3 runs (32 atoms): 432 to 1,277 s each on 32 vCPUs (AMD EPYC, Intel Xeon).", "RPBE relaxation of the crystal, in VASP (1 atoms): 43 s on 16 vCPUs (AMD EPYC).", "RPBE single point of the closed cell, in VASP, 2 runs (32 atoms): 410 to 716 s each on 32 vCPUs (AMD EPYC).", "RPBE single point of a slab, in VASP, 4 runs (32 atoms): 596 to 1,916 s each on 32 vCPUs (AMD EPYC).", "RPBE single point of a partly opened cut, in VASP, 2 runs (32 atoms): 307 to 1,106 s each on 32 vCPUs (AMD EPYC, Intel Xeon).", "r²SCAN+rVV10 single point of the closed cell, in VASP, 2 runs (32 atoms): 576 to 829 s each on 32 vCPUs (AMD EPYC).", "r²SCAN+rVV10 single point of a slab, in VASP, 4 runs (32 atoms): 971 to 2,905 s each on 32 vCPUs (AMD EPYC, Intel Xeon).", "r²SCAN+rVV10 single point of a partly opened cut, in VASP, 2 runs (32 atoms): 972 to 1,477 s each on 32 vCPUs (AMD EPYC).", "r²SCAN relaxation of the crystal with its guest, in VASP, 2 runs (32 atoms): 534 to 1,772 s each on 32 vCPUs (AMD EPYC, Intel Xeon)."]}